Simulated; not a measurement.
{"what": "One Ar atom of 35 eV hits a rearranged form of amorphous Si₃N₄ with F and NH, along the normal, as an ion from a plasma would", "aimed_at": "a point 0.1 Å from the highest Si atom", "series": "Other records change one of the energy, the projectile, the angle, the aim and the surface.", "method": "Born–Oppenheimer dynamics on r²SCAN forces from plane-wave PAW DFT in VASP, at a cutoff of 400 eV, with the PAW files Si_GW, N_GW_new, H_GW, F_GW_new and Ar_GW, the Γ point, Gaussian smearing of 0.08 eV and no dipole correction. Our script moved the atoms by velocity Verlet, with a varying time step. The slab was relaxed in r²SCAN, to forces of 0.02 eV/Å, and starts at rest, with no thermal or zero-point motion. The Ar arrives as a neutral atom with 35 eV far from the surface, and stands for an ion that has been neutralised on its way in. The atoms at the slab's back are on weak springs, with friction and a mass of at least 16 daltons, so that they take up the shock as a deep solid would. Atoms over 6.1 Å to the side of the first contact have a weaker friction, which takes up what would have spread sideways, unless the projectile has touched them or they're off their sites. Spin-polarised states are tried as atoms come loose. They're also tried every 70 steps while a bond is broken. If a trial's state is lower, and the atom or group that gains the moment is loose, that gets the difference back as motion, having been pulled back by too high a state. Otherwise the difference is lost. Whatever comes clear of the slab is taken out of the cell, and its energy is corrected for the rest of its way by calculating it and the slab apart. The run ends 60 fs after the last atom had 1 eV or was on its way out, or at a limit of time or steps. It goes on for up to 510 fs after the hardest collision while a halogen, or a projectile heavier than He, is driven in and most of the energy is potential, since it may then rebound. If a bond has changed, an atom other than H is over 2 Å from its place, or the slab has gained or lost an atom, it's then relaxed with its back held, which is a sudden quench.", "surface": "The slab was cut from a glass that learned NEP potentials quenched from the melt, and that r²SCAN+rVV10 relaxed to zero stress. Its lower part is held, and the cut bonds there are capped with H. The learned PET-MAD-S 1.6 annealed both the glass and the slab's top, and r²SCAN+rVV10 then chose among several forms. This is one patch of 1.2 nm² of one glass, whose sites differ from each other and from other patches'. Its top has tetrahedra that share an edge, which may be unusually reactive. All that, and any count in its name, describes the surface as it was first made. A further search with nothing added, on learned potentials and then in DFT, found a rearranged form, which is the start here. Its energy against the first, in eV a cell, is -0.44 in r²SCAN+rVV10, -0.82 in RPBE and -0.46 in rev-vdW-DF2. Back bonds broken: 2 Si–N. New ones: 2 Si–N. Pairs of tetrahedra that share an edge, which may be unusually reactive: 6, against 5 at first. A real surface needn't have this form. For this impact it was repeated sideways, to 2 times the area. The cell is Si₆₂N₈₂F₁₀H₃₆, over 233 Å², and 8.8 Å thick. Here only 54 atoms count as its back, and the rest are free.", "known_errors": "This is one trajectory, and no yield or mean. The first collision changes smoothly with the aim and the energy, but what leaves and what damage stays can change wholly with a shift of a few tenths of an Å, as a real surface's vibrations would bring. The surface is undamaged, where one under a plasma is soon disordered. The electrons stay in their ground state, so an ion's neutralisation energy and any heating of the electrons are left out. Along the part of its path that lies no more than 1 Å outside the slab, Lindhard and Scharff's formula puts the projectile's loss to them at 0.9 eV (3% of its energy), which is only a rough guide for so slow an atom, and ignores the slab's gap, which should lessen it. The usual cells' sizes and frictions were tested with the learned potential NEP89 and a ZBL repulsion, on 780 impacts of Ar at 25 to 75 eV on 13 surfaces, against cells of about 800 to 1,500 atoms, which for the amorphous ones were wider but no deeper. The projectile's fate was the same in 97%, and the energy that it kept differed by a mean 0.4% of the impact's. Where either cell lost an atom off its top, both lost as many in about 70%. The counts of broken bonds differed by 28% of their mean. This sort of impact hasn't been checked against measurements.", "doubts": ["Some of these results are doubtful; see the notes after them."], "depths": "Depths count down from the host's top, which is the highest atom of its own elements in the slab at rest, outside any loose molecule, and are negative above that. Bonds are judged by distance.", "first_atoms_near_the_line_of_flight_in_r²SCAN": [{"atom": "F", "depth_Å": -0.63, "off_the_line_by_Å": 0.69, "bonded_to": "1 Si", "its_shortest_bond_Å": 1.59, "Bader_charge_e": -0.84}, {"atom": "Si", "depth_Å": 0.82, "off_the_line_by_Å": 0.1, "bonded_to": "3 N and 1 F", "its_shortest_bond_Å": 1.59, "Bader_charge_e": 3.11}, {"atom": "N", "depth_Å": 0.68, "off_the_line_by_Å": 1.72, "bonded_to": "3 Si", "its_shortest_bond_Å": 1.72, "Bader_charge_e": -2.3}, {"atom": "N", "depth_Å": 1.51, "off_the_line_by_Å": 1.53, "bonded_to": "3 Si", "its_shortest_bond_Å": 1.74, "Bader_charge_e": -2.3}], "outcome_in_r²SCAN": "The Ar is reflected, and keeps 3.49 eV (10.0% of its energy). Nothing else leaves within 548 fs. Once relaxed, atoms of the slab that have moved by over 1 Å: 1 Si, 3 F and 1 H (the deepest began 2.1 Å beneath the host's top), of which 2 took a like atom's place. The furthest move is 3.48 Å. Bonds between its remaining atoms that are broken: 3 Si–F and 1 Si–N. New ones: 3 Si–F and 2 Si–N (1.58 to 2.02 Å).", "the_trajectory_in_r²SCAN": {"fs": 548, "steps": 400, "the_projectile's_greatest_depth_Å": -0.24, "its_closest_approaches_Å": {"F": 1.52, "N": 1.95, "Si": 1.98}, "what_came_clear": [{"what": "Ar", "through": "the top", "clear_after_fs": 149, "kinetic_energy_far_away_eV": 3.49, "degrees_from_the_normal": 54, "turned_by_degrees": 126, "cost_of_the_rest_of_its_way_when_taken_out_eV": 0.02}], "greatest_kinetic_energy_of_one_of_the_slab's_atoms_eV": {"Si": {"in_the_trajectory": 1.96, "from_a_head-on_collision_of_two_free_atoms": 33.94}, "N": {"in_the_trajectory": 2.95, "from_a_head-on_collision_of_two_free_atoms": 26.91}, "F": {"in_the_trajectory": 17.26, "from_a_head-on_collision_of_two_free_atoms": 30.58}, "H": {"in_the_trajectory": 0.44, "from_a_head-on_collision_of_two_free_atoms": 3.36}}, "where_the_energy_is_at_the_end_eV": {"the_motion_of_all_that_left": 3.49, "the_motion_of_all_that_stayed": 6.65, "potential_energy": 7.02, "taken_up_by_friction": 18.57, "lost_by_the_total's_error": -0.72}, "some_steps": {"columns": ["fs", "the projectile's depth, Å", "its kinetic energy, eV", "its nearest atom, Å", "the slab's kinetic energy, eV", "the potential energy, eV"], "rows": [[1.0, -3.77, 35.01, "F 3.21", 0.0, -0.01], [6.0, -3.12, 34.85, "F 2.58", 0.0, 0.14], [11.0, -2.47, 33.02, "F 1.98", 0.05, 1.88], [16.5, -1.83, 22.74, "F 1.54", 2.77, 9.49], [17.7, -1.71, 19.54, "F 1.52", 4.9, 10.57], [23.9, -1.23, 11.82, "F 1.93", 17.56, 5.56], [33.1, -0.7, 7.22, "Si 1.98", 15.28, 12.45], [48.8, -0.27, 2.02, "N 2.13", 16.72, 16.25], [84.1, -0.64, 3.24, "F 2.56", 10.72, 20.27], [99.6, -0.98, 3.34, "F 2.51", 10.48, 19.74], [115.3, -1.36, 3.46, "F 2.75", 12.1, 17.48], [145.9, -2.11, 3.51, "F 3.55", 10.17, 17.99], [186.4, null, null, null, 8.89, 17.12], [510.2, null, null, null, 6.65, 8.08]]}}, "the_hardest_collision": {"about": "The step with the greatest force on the projectile, before anything had left. Its potential energy counts from the slab at rest and the projectile far away, and is a single point in each method on r²SCAN's structures.", "fs": 17.7, "depth_Å": -1.71, "nearest_atom": "F", "distance_Å": 1.52, "r²SCAN_force_eV_per_Å": 33.6, "the_projectile's_kinetic_energy_eV": 19.54, "potential_energy_eV": {"r²SCAN": 10.57, "r²SCAN+rVV10": 10.47, "PBEsol": 10.08, "RPBE": 10.89}, "the_methods'_spread": "0.81 eV, which is 2% of the impact's energy"}, "afterwards": {"about": "The slab was relaxed in r²SCAN to forces of 0.05 eV/Å, which can leave a few tenths of an eV of strain. The lasting energy is that of this slab, and of each atom or group that was taken out, relaxed and at rest, over the untouched slab's and the free projectile's. The other methods' are single points on r²SCAN's structures.", "lasting_energy_eV (negative is downhill)": {"r²SCAN": 2.76, "r²SCAN+rVV10": 2.72, "PBEsol": 2.29, "RPBE": 2.58}, "methods_on_its_sign": "they agree", "starting_places_with_no_like_atom_within_1_Å": "1 Si, 1 F and 1 H", "the_furthest_moves_of_over_1_Å": ["F from -3.28 1.60 -0.72 to -5.44 3.92 -2.16", "F from 0.01 3.48 -0.33 to -0.59 0.37 0.66", "F from -0.57 0.39 0.63 to -0.12 3.38 -0.34", "Si from -2.51 1.27 -2.09 to -1.85 0.92 -3.04", "H from -3.97 -2.93 -0.75 to -3.96 -3.55 0.15"]}, "starting_structure": {"about": "36 atoms at and beneath the first contact, relaxed in r²SCAN. All places are in Cartesian Å, with x and y from the aim, and z from the host's top. The line of flight crosses x = y = 0 at z = -0.82.", "cell": [[-10.136, 10.854, 0.0], [-11.321, -10.854, 0.0], [0.0, 0.0, 22.8]], "r²SCAN_gap_on_these_k-points_eV": 4.48, "atoms": ["H -0.74 -4.56 0.65", "F -0.57 0.39 0.63", "F 4.21 -1.26 0.61", "N -0.95 -3.81 0.00", "F 0.01 3.48 -0.33", "H -4.29 -0.76 -0.58", "N 0.83 -1.51 -0.68", "F -3.28 1.60 -0.72", "H -3.97 -2.93 -0.75", "Si -0.09 -0.03 -0.82", "Si 4.26 -1.42 -0.97", "H -3.44 3.72 -0.99", "Si 0.14 -3.04 -1.05", "N -4.80 -1.24 -1.32", "Si -2.01 -3.96 -1.37", "N 3.33 -2.83 -1.45", "N 0.87 1.25 -1.51", "H 3.93 2.52 -1.72", "N 3.14 -0.34 -1.73", "Si 0.15 2.81 -1.78", "N -1.55 -0.13 -1.82", "Si 2.08 -1.66 -1.86", "N 1.16 -4.24 -1.93", "Si -2.51 1.27 -2.09", "N -1.12 -2.73 -2.20", "N -1.48 2.64 -2.41", "Si 2.34 0.97 -2.44", "N 3.35 2.30 -2.53", "N 1.06 3.92 -2.77", "Si -1.52 -1.33 -3.12", "N -3.85 0.73 -3.13", "N 1.21 -1.76 -3.31", "N -3.04 -1.89 -3.71", "N 1.73 0.82 -4.09", "N -0.88 -0.31 -4.52", "Si 0.84 -0.61 -4.52"]}, "notes_on_the_results": {"doubts": ["The total energy rose by up to 0.72 eV (2% of the impact's energy).", "The run reached its limit of steps at 548 fs, while an atom was still fast or loose or might rebound, so more might yet have happened."]}, "run_times": ["r²SCAN relaxation in VASP, 2 runs (190 atoms): 3,212 to 3,741 s each on 32 vCPUs (AMD EPYC, Intel Xeon).", "single points of a free atom or molecule in VASP, in several spin states (r²SCAN) (1 atoms): 32 s on 16 vCPUs (AMD EPYC).", "a leg of a r²SCAN trajectory in VASP, 6 runs (191 atoms): 1,531 to 7,407 s each on 32 vCPUs (AMD EPYC, Intel Xeon).", "single points in VASP (r²SCAN, r²SCAN+rVV10, PBEsol, RPBE), 3 runs (190 to 191 atoms): 456 to 680 s each on 32 vCPUs (AMD EPYC, Intel Xeon).", "single points of a free atom or molecule in VASP, in several spin states (r²SCAN, r²SCAN+rVV10, PBEsol, RPBE) (1 atoms): 54 s on 16 vCPUs (AMD EPYC).", "r²SCAN relaxation in VASP, after an impact (190 atoms): 4,342 s on 32 vCPUs (Intel Xeon).", "r²SCAN single point in VASP, with Bader's charges by critic2 (190 atoms): 361 s on 32 vCPUs (AMD EPYC)."]}